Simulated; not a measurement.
{"reaction": "SiH2I2 + HCl → SiH2ClI + HI", "what": "Protolysis in the gas: the Cl of HCl takes the place of I on Si, and that leaves with its H.", "about": "One reaction of two uncharged molecules in the gas. The first is a precursor for atomic layer or chemical vapour deposition, a fragment of one or the product of its earlier exchanges, and the other a co-reactant, etchant, by-product or radical that it may meet. Such reactions run where doses overlap, and are only analogues of those on a surface. The reaction was listed by rule, so the same pair may react faster in another way, and its molecules may never have been made. Each is taken as a monomer, though some, such as BH3 and many of Al's, dimerise. Formulas show which atoms are joined, and no multiple bonds.", "method": {"program": "PySCF 2.15.1, in Gaussian basis sets with density fitting. Elements beyond Kr have scalar-relativistic core potentials, and lighter ones no relativity.", "search": "The learned potential OrbMol-v2 searched each molecule's shapes, conformers and spins. It sought the path from random guesses with the bonds half made, and by drawing the free molecules together, and followed each saddle down on both sides. Isomers of one complex are taken to interconvert freely.", "structures": "The lowest few forms of each molecule and the lowest path's saddles were relaxed in ωB97X-D3(BJ), in def2-TZVP with def2-SVP on C and H. So were that path's intermediates, and the reactants' complex and the deepest one where the potential binds them by over 34 kJ/mol, in one whole spin. That functional also gave the harmonic vibrations (by finite differences), the dipoles, the Mayer bond orders and the Hirshfeld charges, whose free atoms are spherical, spin-restricted Hartree–Fock ones.", "energies": "Single points on those structures in def2-TZVPD, with no counterpoise correction. ωB97M-V is the main method, and each molecule has the spin that is lowest in it. Open shells are unrestricted, and so is a singlet saddle, pair's complex or molecule with a partly filled d shell, where ωB97X-D3(BJ) finds that lower. Those states were tested for stability only in that functional, from which the others start. The d⁰ molecules of Cr, Ru and Os were tested too, unless a doubt says otherwise, but are taken as open shells only where all four functionals prefer that by 8 kJ/mol or more, since exact exchange favours it. Other singlet molecules are restricted and untested. r²SCAN has no exact exchange, and usually puts barriers too low. Spin–orbit coupling is left out, but for the levels of free O, OH and halogen atoms, which are from separate first-order PBE0 runs in our DFT code.", "CCSD(T)": "On restricted Hartree–Fock orbitals with a frozen core, in def2-TZVPP, plus MP2's change on going to def2-QZVPP. It isn't extrapolated to a complete basis. Transition metals' outer s and p shells, and the d shells of Ga to Br and In to I, are correlated in these valence bases with no counterpoise correction, which overbinds their saddles and complexes (by up to 26 kJ/mol, or 39%, in a few tests in MP2).", "thermal_terms": "Ideal gases at 1 bar, of rigid rotors with unscaled harmonic vibrations, each in one conformer. The entropy of modes under about 100 cm⁻¹ is damped by Grimme's formula. All the methods share these terms.", "rates": "Transition-state theory from the free reactants over each saddle, with Eckart's tunnelling. That is in series with their meeting, as hard spheres 5 Å across, and with the products' parting, by detailed balance with such a meeting (or for a single product, with its falling apart at kT/h). They're forward rates, in the limit of high pressure, with any complex in a steady state. An error of 10 kJ/mol changes one eightfold at 300 °C. The shared entropies' error can be tenfold too, and isn't in the spread."}, "known_errors": ["Against measurements on small molecules, ωB97M-V missed three of our five marks. Its reaction enthalpies are off by 7 kJ/mol on average (8%) in 27 cases with no transition metal, which passed, and by 20 (24%) in 14 with one, which missed. Its 16 rates of abstraction are off threefold on average, which passed. Its 12 other rates are off twentyfold, and their changes between like cases by 106%, which missed. The worst are its only two of transition metals: Ti(NMe2)4 with NH3 is ten million times too slow, for no known reason, and Fe(CO)4 with H2, which changes spin, 20,000 times too fast. Its 20 activation energies are off by 7 kJ/mol (42%), which missed. In that order CCSD(T), which lacks that Ti case, is off by 6%, 16%, elevenfold, eightfold and 21%. Four more cases have no calculated rate. Nearly all the rates are of silanes and germanes, and none is of Mo, W, Ru, Rh or Ir, nor of an exchange between centres, a silylation, an addition to an oxo or a transfer of O.", "In 47 random cases with a rate, most of them small, a separate search from other random starts gave one over ten times higher in 1 (2%), by 300,000 times, and over ten times lower in 2.", "DFT refines only the potential's lowest saddle for a stage, unless that fails. "], "molecules": {"SiH2I2": {"spin": "singlet", "reacting_bonds": ["Si–I 2.41 Å, order 1.18"], "charges_e": ["Si +0.24"], "dipole_D": 0.84, "symmetry_number": 2}, "HCl": {"spin": "singlet", "reacting_bonds": ["H–Cl 1.28 Å, order 0.99"], "dipole_D": 1.26, "symmetry_number": 1}, "SiH2ClI": {"spin": "singlet", "reacting_bonds": ["Si–Cl 2.04 Å, order 1.18"], "charges_e": ["Si +0.30"], "dipole_D": 1.06, "symmetry_number": 1}, "HI": {"spin": "singlet", "reacting_bonds": ["H–I 1.61 Å, order 0.99"], "dipole_D": 0.51, "symmetry_number": 1}}, "reaction_enthalpy_at_298_K_kJ_mol": {"ωB97M-V": -15.5, "PW6B95-D3(BJ)": -12.0, "PBE0-D3(BJ)": -9.2, "r²SCAN-D4": -14.1, "CCSD(T)": -11.5, "range": "6.3 kJ/mol, 51% of their mean size", "signs": "agree"}, "of_which_zero_point_kJ_mol": -1.4, "reaction_entropy_at_298_K_J_mol_K": 7.3, "ωB97M-V_reaction_free_energy_at_1_bar_kJ_mol": {"100 °C": -18.4, "200 °C": -19.3, "300 °C": -20.2, "400 °C": -21.1}, "paths": [{"whole_spin": "singlet", "tries": 192, "path": "The lowest found. A lower one may exist.", "stages": [{"saddle_between": "the reactants' complex and the products' complex, by descents in DFT", "imaginary_mode_cm-1": "229i", "enthalpy_over_the_free_reactants_at_298_K_kJ_mol": {"ωB97M-V": 140.7, "PW6B95-D3(BJ)": 134.8, "PBE0-D3(BJ)": 126.2, "r²SCAN-D4": 126.2, "CCSD(T)": 147.6, "range": "21.4 kJ/mol, 16% of their mean size", "signs": "agree"}, "of_which_zero_point_kJ_mol": 1.0, "entropy_at_298_K_J_mol_K": -133.8, "parting": ["Si–I 2.70 Å, order 0.77", "H–Cl 1.35 Å, order 0.78"], "forming": ["Si–Cl 2.36 Å, order 0.62", "H–I 2.25 Å, order 0.20"], "charge_on_the_first_reactants_atoms_e": -0.22, "structure_Å": "I 0.00 0.00 0.00; Si 0.13 0.74 -2.59; H -0.98 1.67 -2.35; H 0.01 -0.67 -2.97; I 0.81 1.64 -4.84; Cl 2.26 1.44 -1.86; H 1.92 0.97 -0.64"}]}], "rates": {"°C": [100, 200, 300, 400], "log10_rate_constant_cm3_per_molecule_and_s": {"ωB97M-V": [-33.1, -28.8, -25.9, -23.9], "PW6B95-D3(BJ)": [-32.3, -28.1, -25.4, -23.4], "PBE0-D3(BJ)": [-31.1, -27.2, -24.6, -22.8], "r²SCAN-D4": [-31.1, -27.2, -24.6, -22.8], "CCSD(T)": [-34.1, -29.5, -26.6, -24.4], "range": [3.0, 2.3, 2.0, 1.6]}, "ωB97M-V_log10_chance_per_collision": [-23.7, -19.4, -16.6, -14.6], "ωB97M-V_limited_at_300_°C_by": "a saddle", "ωB97M-V_tunnelling_factor_at_the_highest_saddle": [1.0, 1.0, 1.0, 1.0]}, "run_times": ["search over shapes, conformers and spins, with the learned potential OrbMol-v2, 4 runs (2 to 5 atoms): 7 to 13 s each on 4 vCPUs (AMD EPYC, Intel Xeon).", "ωB97X-D3(BJ) relaxations and vibrations, and single points in four functionals, in PySCF, 4 runs (2 to 5 atoms): 8 to 118 s each on 4 vCPUs (AMD EPYC).", "search for a reaction's path, with the learned potential OrbMol-v2, 2 runs (7 atoms): 117 to 349 s each on 16 vCPUs (AMD EPYC).", "ωB97X-D3(BJ) saddle search and vibrations, and single points in four functionals, in PySCF (7 atoms): 668 s on 8 vCPUs (AMD EPYC).", "CCSD(T) in a triple-zeta basis, and MP2 in that and a quadruple-zeta one, in PySCF, 2 runs (5 to 7 atoms): 122 to 518 s each on 8 vCPUs (AMD EPYC, Intel Xeon).", "CCSD(T) in a triple-zeta basis, and MP2 in that and a quadruple-zeta one, in PySCF, 3 runs (2 to 5 atoms): 4 to 82 s each on 4 vCPUs (AMD EPYC)."]}